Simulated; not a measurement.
{"reaction": "Al(CH3)2Cl + CH3OH → Al(CH3O)(CH3)Cl + CH4", "what": "Protolysis in the gas: the CH3O of CH3OH takes the place of CH3 on Al, and that leaves with its H.", "about": "One reaction of two uncharged molecules in the gas. The first is a precursor for atomic layer or chemical vapour deposition, a fragment of one or the product of its earlier exchanges, and the other a co-reactant, etchant, by-product or radical that it may meet. Such reactions run where doses overlap, and are only analogues of those on a surface. The reaction was listed by rule, so the same pair may react faster in another way, and its molecules may never have been made. Each is taken as a monomer, though some, such as BH3 and many of Al's, dimerise. Formulas show which atoms are joined, and no multiple bonds.", "method": {"program": "PySCF 2.15.1, in Gaussian basis sets with density fitting. Elements beyond Kr have scalar-relativistic core potentials, and lighter ones no relativity.", "search": "The learned potential OrbMol-v2 searched each molecule's shapes, conformers and spins. It sought the path from random guesses with the bonds half made, and by drawing the free molecules together, and followed each saddle down on both sides. Isomers of one complex are taken to interconvert freely.", "structures": "The lowest few forms of each molecule and the lowest path's saddles were relaxed in ωB97X-D3(BJ), in def2-TZVP with def2-SVP on C and H. So were that path's intermediates, and the reactants' complex and the deepest one where the potential binds them by over 34 kJ/mol, in one whole spin. That functional also gave the harmonic vibrations (by finite differences), the dipoles, the Mayer bond orders and the Hirshfeld charges, whose free atoms are spherical, spin-restricted Hartree–Fock ones.", "energies": "Single points on those structures in def2-TZVPD, with no counterpoise correction. ωB97M-V is the main method, and each molecule has the spin that is lowest in it. Open shells are unrestricted, and so is a singlet saddle, pair's complex or molecule with a partly filled d shell, where ωB97X-D3(BJ) finds that lower. Those states were tested for stability only in that functional, from which the others start. The d⁰ molecules of Cr, Ru and Os were tested too, unless a doubt says otherwise, but are taken as open shells only where all four functionals prefer that by 8 kJ/mol or more, since exact exchange favours it. Other singlet molecules are restricted and untested. r²SCAN has no exact exchange, and usually puts barriers too low. Spin–orbit coupling is left out, but for the levels of free O, OH and halogen atoms, which are from separate first-order PBE0 runs in our DFT code.", "CCSD(T)": "On restricted Hartree–Fock orbitals with a frozen core, in def2-TZVPP, plus MP2's change on going to def2-QZVPP. It isn't extrapolated to a complete basis. Transition metals' outer s and p shells, and the d shells of Ga to Br and In to I, are correlated in these valence bases with no counterpoise correction, which overbinds their saddles and complexes (by up to 26 kJ/mol, or 39%, in a few tests in MP2).", "thermal_terms": "Ideal gases at 1 bar, of rigid rotors with unscaled harmonic vibrations, each in one conformer. The entropy of modes under about 100 cm⁻¹ is damped by Grimme's formula. All the methods share these terms.", "rates": "Transition-state theory from the free reactants over each saddle, with Eckart's tunnelling. That is in series with their meeting, as hard spheres 5 Å across, and with the products' parting, by detailed balance with such a meeting (or for a single product, with its falling apart at kT/h). They're forward rates, in the limit of high pressure, with any complex in a steady state. An error of 10 kJ/mol changes one eightfold at 300 °C. The shared entropies' error can be tenfold too, and isn't in the spread."}, "known_errors": ["Against measurements on small molecules, ωB97M-V missed three of our five marks. Its reaction enthalpies are off by 7 kJ/mol on average (8%) in 27 cases with no transition metal, which passed, and by 20 (24%) in 14 with one, which missed. Its 16 rates of abstraction are off threefold on average, which passed. Its 12 other rates are off twentyfold, and their changes between like cases by 106%, which missed. The worst are its only two of transition metals: Ti(NMe2)4 with NH3 is ten million times too slow, for no known reason, and Fe(CO)4 with H2, which changes spin, 20,000 times too fast. Its 20 activation energies are off by 7 kJ/mol (42%), which missed. In that order CCSD(T), which lacks that Ti case, is off by 6%, 16%, elevenfold, eightfold and 21%. Four more cases have no calculated rate. Nearly all the rates are of silanes and germanes, and none is of Mo, W, Ru, Rh or Ir, nor of an exchange between centres, a silylation, an addition to an oxo or a transfer of O.", "In 47 random cases with a rate, most of them small, a separate search from other random starts gave one over ten times higher in 1 (2%), by 300,000 times, and over ten times lower in 2.", "DFT refines only the potential's lowest saddle for a stage, unless that fails. "], "molecules": {"Al(CH3)2Cl": {"spin": "singlet", "reacting_bonds": ["Al–C 1.94 Å, order 1.10"], "charges_e": ["Al +0.58"], "dipole_D": 2.18, "symmetry_number": 2}, "CH3OH": {"spin": "singlet", "reacting_bonds": ["H–O 0.96 Å, order 0.98"], "dipole_D": 1.78, "symmetry_number": 1}, "Al(CH3O)(CH3)Cl": {"spin": "singlet", "reacting_bonds": ["Al–O 1.68 Å, order 1.20"], "charges_e": ["Al +0.61"], "dipole_D": 1.05, "symmetry_number": 1}, "CH4": {"spin": "singlet", "reacting_bonds": ["H–C 1.10 Å, order 1.00"], "dipole_D": 0.0, "symmetry_number": 12}}, "reaction_enthalpy_at_298_K_kJ_mol": {"ωB97M-V": -139.3, "PW6B95-D3(BJ)": -141.8, "PBE0-D3(BJ)": -133.5, "r²SCAN-D4": -143.8, "CCSD(T)": -142.2, "range": "10.3 kJ/mol, 7% of their mean size", "signs": "agree"}, "of_which_zero_point_kJ_mol": 1.4, "reaction_entropy_at_298_K_J_mol_K": -27.3, "ωB97M-V_reaction_free_energy_at_1_bar_kJ_mol": {"100 °C": -129.0, "200 °C": -126.0, "300 °C": -122.8, "400 °C": -119.6}, "paths": [{"whole_spin": "singlet", "tries": 128, "path": "The lowest found. A lower one may exist.", "stages": [{"saddle_between": "the reactants' complex and the products' complex, by descents on the potential, whose saddle is like this one", "imaginary_mode_cm-1": "1323i", "enthalpy_over_the_free_reactants_at_298_K_kJ_mol": {"ωB97M-V": -22.5, "PW6B95-D3(BJ)": -21.8, "PBE0-D3(BJ)": -30.6, "r²SCAN-D4": -41.4, "CCSD(T)": -20.5, "range": "20.9 kJ/mol, 76% of their mean size", "signs": "agree"}, "of_which_zero_point_kJ_mol": -2.9, "entropy_at_298_K_J_mol_K": -166.6, "parting": ["Al–C 2.11 Å, order 0.68", "H–O 1.20 Å, order 0.45"], "forming": ["Al–O 1.85 Å, order 0.67", "H–C 1.47 Å, order 0.39"], "other_bonds_between_the_two": ["Al–H 1.79 Å, order 0.15"], "charge_on_the_first_reactants_atoms_e": -0.03, "structure_Å": "Al 0.00 0.00 0.00; C 1.44 -0.76 1.04; H 1.06 -1.43 1.83; H 2.03 0.03 1.54; H 2.14 -1.34 0.42; C -0.97 -1.41 -1.24; H -1.57 -1.67 -0.33; H -0.35 -2.28 -1.48; H -1.74 -1.29 -2.02; Cl -1.45 1.23 0.96; C -0.07 2.00 -2.14; H 0.35 2.83 -1.55; H 0.25 2.11 -3.19; H -1.17 2.06 -2.08; O 0.41 0.76 -1.63; H -0.30 -0.21 -1.75"}], "lowest_complexes_found": [{"what": "the reactants' complex", "enthalpy_over_the_free_reactants_at_298_K_kJ_mol": {"ωB97M-V": -95.9, "PW6B95-D3(BJ)": -92.0, "PBE0-D3(BJ)": -92.3, "r²SCAN-D4": -96.8, "range": "4.8 kJ/mol, 5% of their mean size", "signs": "agree"}, "entropy_at_298_K_J_mol_K": -158.5, "parting": ["Al–C 1.95 Å, order 1.07", "H–O 0.97 Å, order 0.93"], "forming": ["Al–O 1.99 Å, order 0.47", "H–C 3.05 Å, order 0.00"], "charge_on_the_first_reactants_atoms_e": -0.29}]}], "rates": {"°C": [100, 200, 300, 400], "log10_rate_constant_cm3_per_molecule_and_s": {"ωB97M-V": [-12.0, -12.5, -12.8, -12.9], "PW6B95-D3(BJ)": [-12.1, -12.6, -12.8, -13.0], "PBE0-D3(BJ)": [-10.9, -11.6, -12.0, -12.3], "r²SCAN-D4": [-9.6, -10.4, -11.0, -11.5], "CCSD(T)": [-12.3, -12.7, -12.9, -13.1], "range": [2.7, 2.3, 1.9, 1.6]}, "ωB97M-V_log10_chance_per_collision": [-2.6, -3.2, -3.5, -3.7], "ωB97M-V_limited_at_300_°C_by": "a saddle", "ωB97M-V_tunnelling_factor_at_the_highest_saddle": [1.0, 1.0, 1.0, 1.0]}, "doubts": ["Some of these results are doubtful; see the notes after them."], "notes_on_the_results": {"doubts": ["Its highest saddle lies below the free reactants in electronic energy, where transition-state theory overstates the rate. No barrier was sought on the way into the complex before it."]}, "run_times": ["search over shapes, conformers and spins, with the learned potential OrbMol-v2, 4 runs (5 to 11 atoms): 9 to 28 s each on 4 vCPUs (AMD EPYC, Intel Xeon).", "ωB97X-D3(BJ) relaxations and vibrations, and single points in four functionals, in PySCF, 3 runs (5 to 10 atoms): 15 to 141 s each on 4 vCPUs (AMD EPYC).", "ωB97X-D3(BJ) relaxations and vibrations, and single points in four functionals, in PySCF (11 atoms): 217 s on 8 vCPUs (AMD EPYC).", "search for a reaction's path, with the learned potential OrbMol-v2, 2 runs (16 atoms): 314 to 323 s each on 16 vCPUs (AMD EPYC).", "ωB97X-D3(BJ) saddle search and vibrations, and single points in four functionals, in PySCF (16 atoms): 548 s on 8 vCPUs (AMD EPYC).", "ωB97X-D3(BJ) relaxation of a complex, its vibrations, and single points in four functionals, in PySCF (16 atoms): 545 s on 8 vCPUs (AMD EPYC).", "CCSD(T) in a triple-zeta basis, and MP2 in that and a quadruple-zeta one, in PySCF (16 atoms): 1,551 s on 16 vCPUs (AMD EPYC).", "CCSD(T) in a triple-zeta basis, and MP2 in that and a quadruple-zeta one, in PySCF, 2 runs (10 to 11 atoms): 167 to 421 s each on 8 vCPUs (AMD EPYC).", "CCSD(T) in a triple-zeta basis, and MP2 in that and a quadruple-zeta one, in PySCF, 2 runs (5 to 6 atoms): 7 to 21 s each on 4 vCPUs (AMD EPYC)."]}